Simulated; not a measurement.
{"series": "Thermal ALD from RhCp(CO)2 and O3", "what_changes": "the film or its face", "about": "These values are gathered from the members' own records, and the series may have further members that aren't given here. A pair of members is compared in the methods that have both. The methods disagree on it if two put it in opposite orders, each by more than any stated margin, and it's otherwise too close to tell if one is within that margin. Signs are counted likewise. A percentage is null where the mean size is within the margin. Agreement between methods doesn't show that they're right.", "quantities": [{"quantity": "the lowest temperature at which the film grows, limited or not, in K", "methods_and_checks": ["Our own mean-field simulations of thermal ALD on one face of the film, every 25 °C from 50 to 650 °C, with rate constants from plane-wave DFT: rev-vdW-DF2's structures and vibrations, and each functional's single points. Doses are 10 Pa of the precursor for 2 s and 100 Pa of each co-reactant for 10 s. optB88-vdW is close kin to rev-vdW-DF2, and RPBE has no dispersion, which can give a molecule a false barrier to landing. The model has only the film's own surface and buries free carbon only where a quantity says so, so it can miss the decomposition that ends a real window. It assumes that by-products never return, so that an uphill cycle can run, that a dose of Si or B limits itself, and that just one layer of a compound film can react in a cycle, and mixes freely. It also assumes that H and a co-reactant's own species don't crowd the precursor's, though in DFT's layers they do. Many windows rest on that, so a note gives rev-vdW-DF2's value with shared crowding where it differs. Each cycle has its own list of steps, whose choice can change a carbon-bearing precursor's growth hundreds of times, and decide whether there is any. A full layer can jam, since a step's products need their whole size in it, which can give a false lack of growth. Growth can be very sensitive to those sizes: making one residue 7% smaller cut one cycle's a hundredfold, and giving fragments that differ only in H their own sizes, in place of one, moved some onsets by over 200 K, in several functionals alike. Growth counts as the film's where it's near its composition, the precursor doesn't go on depositing with its residues, and no one foreign solid stays favoured, with over one atom a nm² of its foreign elements on the face, through all the doses (in unlimited growth, the precursor's) of the last cycle, or of most of the last ones where they swing. One usually is after some dose, so a real film may be impure. Growth doesn't count as self-limited where a longer dose of the precursor, or of a co-reactant with Al or Zn, was found to raise the deposit steeply, to several layers. All four functionals put every checked deposition from a halide, a carbonyl or RuO4 too far uphill, by about half of its enthalpy's mean size, so a lack of growth, or etching, may be false even where they agree. This model missed our pass mark against published processes (70% of each outcome right, and temperatures within 50 K, better than guessing their median and 75% in order). So did an earlier version, whose cases guided its changes. It ran at its own doses, on flat faces, and is fitted to no case, but wasn't built blind to any. Growth counted, self-limited or not, at any temperature that the paper tried, unless one foreign solid stayed favoured. The figures are rev-vdW-DF2's. Its new cases are too few for a pass. Of 6 processes that grew the metal, it grew it in 3, but all of those are just old cases with one more dose. In 6 that grew an oxide or a nitride, it grew no metal, but nothing else either. For 7 precursors, its temperatures of decomposition were a mean 219 K from the published ones (42% of the absolute temperature; +162 K with its sign), or 120 K (23%; +40 K) if their carbon can become graphite, against 85 K for guessing their median. Many of the published ones are only upper bounds, and one is disputed. On the old cases, which are no test of the changes, it grew the metal in 19 of the 24 that did (RPBE in 4, and rev-vdW-DF2 in 2 if every adsorbate crowds every other), and wrongly in 3 of the 11 that didn't. It was off by 78 K (16%; +58 K) in 18 lowest reported temperatures of growth, against 47 K for guessing, and by 267 K (50%; +255 K) in 8 of decomposition, or 126 K (24%; +37 K) with graphite, against 86 K. Temperatures outside 50 to 650 °C count as those ends, and without graphite 9 of the 15 precursors didn't decompose below 650 °C. Most of the processes that grew the metal burn the ligands of Ru, Rh or Ir, and none confirms the model's growth from a chloride, or of a silicide or an aluminide. The model also missed our pass mark on published processes for Co, Cu, Ni, Pt, W and four nitrides, with no silicide or aluminide among them. They were listed beforehand, but the model was then changed after runs on closely related cycles, and a few weren't calculated. In rev-vdW-DF2 it grew the metal in 13 of 15 that did (7 if every adsorbate crowds every other, and 4 in RPBE), though two of those were only a Cu precursor's own decomposition. The count stayed at 13 until more of nitrogen's steps were added, which made it 14, but that came after these results had been seen, so the gain is no test. It grew the metal in just 2 of 12 more that had been set aside as poorer tests. It grew a conducting nitride in 2 of 10 that did, and only from 450 °C. Of 28 that gave an oxide, another nitride or nothing, it wrongly grew the conductor in 11 (4 with that crowding), and nothing in 14. With O₂ or O₃ as the only co-reactant, all 12 processes of Co, Cu, Ni and W really gave oxides, but it gave the metal in 7. It was off by a mean 122 K (23% of the absolute temperature; +89 K with its sign) in 11 lowest reported temperatures of growth, most of all on the nitrides, against 79 K for guessing their median. In 11 temperatures of decomposition, many only bounds and none on Cu or Ni, it was off by 264 K (51%; +264 K), or 135 K (26%; +84 K) with graphite, against 66 K. Those figures count as 650 °C the 2 that didn't grow below that, and the 7 that didn't decompose (1 with graphite)."], "members": [{"member": "Rh(100)", "note": "With shared crowding, 623 K. At 300 °C rev-vdW-DF2 favours solid C after RhCp(CO)2, by 0.84 eV an atom; and RhO2 after O3, by 0.44 eV an atom. The model keeps such atoms on top, for another dose to remove, so a real film may be less pure, or that solid. As the precursor lands, a ligand already lets go of much of its hold on the metal, so its binding includes that, and its first barriers aren't those of the whole molecule. Whether a search finds such a form is partly chance, and can make similar precursors' binding differ by over 2 eV. The precursor's carbon has no sink in the model's main runs, so any that stays shuts the face, and limits the growth by assumption. A lack of deposition by the precursor alone, or a window's upper end, is therefore no sign that it's stable. In the other limit, if its carbon can also become graphite with no barrier, which may be too easy, the precursor alone first goes on depositing at 250 °C in rev-vdW-DF2. Only bare C atoms and chains become graphite, so any other fragments can jam the face, and delay that by over 100 K. RhO2 leaves as fast as its vapour pressure in the model allows at 350 to 450 °C in RPBE. That rate is an upper bound, and the pressure can be several powers of ten off, so any etching, onset or end of growth there is unsure. At 150 °C in r²SCAN+rVV10 the cycles don't settle, but swing, and their mean is given. Such swings need the model's uniform layer, and may not be real. Up to 400 °C the film is etched as RhO2 in only some functionals (400 °C in RPBE), so that may be their error. At 400 °C that gas's vapour pressure is about 1e-16 Pa in rev-vdW-DF2, 1e-21 Pa in r²SCAN+rVV10, 1e-17 Pa in optB88-vdW and 1e-4 Pa in RPBE. Near or below the simulated amounts of O*, DFT's layers rebuild the face or react, so their saturation is unsure, and a real face may go on reacting.", "rev-vdW-DF2": 448.0, "r²SCAN+rVV10": 448.0, "optB88-vdW": 448.0, "RPBE": 448.0}, {"member": "Rh(111)", "note": "With shared crowding, 773 K. The cycles already deposit from 423 K in r²SCAN+rVV10 (solid Rh2O3), and only the favouring of that solid keeps this from counting. How much of it would form wasn't calculated. At 275 °C rev-vdW-DF2 favours solid C after RhCp(CO)2, by 0.88 eV an atom; and RhO2 after O3, by 1.21 eV an atom. The model keeps such atoms on top, for another dose to remove, so a real film may be less pure, or that solid. The precursor's carbon has no sink in the model's main runs, so any that stays shuts the face, and limits the growth by assumption. A lack of deposition by the precursor alone, or a window's upper end, is therefore no sign that it's stable. In the other limit, if its carbon can also become graphite with no barrier, which may be too easy, the precursor alone first goes on depositing at 400 °C in rev-vdW-DF2. Only bare C atoms and chains become graphite, so any other fragments can jam the face, and delay that by over 100 K.", "rev-vdW-DF2": 398.0, "r²SCAN+rVV10": 448.0, "optB88-vdW": 398.0, "RPBE": 523.0}, {"member": "Rh(211)", "note": "With shared crowding, 623 K. The cycles already deposit from 423 K in rev-vdW-DF2 (solid RhO2) and 448 K in r²SCAN+rVV10 (solid RhO2), and only the favouring of that solid keeps this from counting. How much of it would form wasn't calculated. At 300 °C rev-vdW-DF2 favours solid C after RhCp(CO)2, by 1.30 eV an atom; and RhO2 after O3, by 0.99 eV an atom. The model keeps such atoms on top, for another dose to remove, so a real film may be less pure, or that solid. In the model all sites are alike, and each fragment and top has the best place that was found, so on this face every site can act as the step's edge, and the terraces have no paths of their own. As the precursor lands, a ligand already lets go of much of its hold on the metal, so its binding includes that, and its first barriers aren't those of the whole molecule. Whether a search finds such a form is partly chance, and can make similar precursors' binding differ by over 2 eV. The precursor's carbon has no sink in the model's main runs, so any that stays shuts the face, and limits the growth by assumption. A lack of deposition by the precursor alone, or a window's upper end, is therefore no sign that it's stable. In the other limit, if its carbon can also become graphite with no barrier, which may be too easy, the precursor alone first goes on depositing at 350 °C in rev-vdW-DF2. Only bare C atoms and chains become graphite, so any other fragments can jam the face, and delay that by over 100 K. RhO2 leaves as fast as its vapour pressure in the model allows at 375 to 650 °C in RPBE. That rate is an upper bound, and the pressure can be several powers of ten off, so any etching, onset or end of growth there is unsure. In rev-vdW-DF2 at 50 to 225 and 325 to 650 °C the cycles leave over 1.5 units of adsorbed oxide on each nm². It's crowded by its footprint, a rough rule on which the growth can depend strongly. Near or below the simulated amounts of O*, DFT's layers rebuild the face or react, so their saturation is unsure, and a real face may go on reacting.", "rev-vdW-DF2": 448.0, "r²SCAN+rVV10": 473.0, "optB88-vdW": 448.0, "RPBE": 498.0}], "agreement": {"margin": 25.0, "all methods but RPBE": {"on_each_member's_sign": {"agree": 3, "disagree": 0}, "on_each_pair's_order": {"agree": 0, "disagree": 0, "too_close_to_tell": 3}}, "all methods": {"on_each_member's_sign": {"agree": 3, "disagree": 0}, "on_each_pair's_order": {"agree": 0, "disagree": 1, "too_close_to_tell": 2}}, "r²SCAN+rVV10 against rev-vdW-DF2": {"on_each_member's_sign": {"agree": 3, "disagree": 0}, "on_each_pair's_order": {"agree": 0, "disagree": 0, "too_close_to_tell": 3}, "mean_difference": 25.0, "mean_absolute_difference_as_percent_of_the_mean_size": 5.8, "mean_absolute_difference_in_changes_between_members_as_percent_of_their_mean_size": 100.0}, "optB88-vdW against rev-vdW-DF2": {"on_each_member's_sign": {"agree": 3, "disagree": 0}, "on_each_pair's_order": {"agree": 2, "disagree": 0, "too_close_to_tell": 1}, "mean_difference": 0.0, "mean_absolute_difference_as_percent_of_the_mean_size": 0.0, "mean_absolute_difference_in_changes_between_members_as_percent_of_their_mean_size": 0.0}, "RPBE against rev-vdW-DF2": {"on_each_member's_sign": {"agree": 3, "disagree": 0}, "on_each_pair's_order": {"agree": 0, "disagree": 1, "too_close_to_tell": 2}, "mean_difference": 58.3, "mean_absolute_difference_as_percent_of_the_mean_size": 13.5, "mean_absolute_difference_in_changes_between_members_as_percent_of_their_mean_size": 250.0}}}, {"quantity": "the lowest temperature at which one dose of the precursor by itself leaves a C atom a nm² in broken ligands, in K", "methods_and_checks": ["Our own mean-field simulations of thermal ALD on one face of the film, every 25 °C from 50 to 650 °C, with rate constants from plane-wave DFT: rev-vdW-DF2's structures and vibrations, and each functional's single points. Doses are 10 Pa of the precursor for 2 s and 100 Pa of each co-reactant for 10 s. optB88-vdW is close kin to rev-vdW-DF2, and RPBE has no dispersion, which can give a molecule a false barrier to landing. The model has only the film's own surface and buries free carbon only where a quantity says so, so it can miss the decomposition that ends a real window. It assumes that by-products never return, so that an uphill cycle can run, that a dose of Si or B limits itself, and that just one layer of a compound film can react in a cycle, and mixes freely. It also assumes that H and a co-reactant's own species don't crowd the precursor's, though in DFT's layers they do. Many windows rest on that, so a note gives rev-vdW-DF2's value with shared crowding where it differs. Each cycle has its own list of steps, whose choice can change a carbon-bearing precursor's growth hundreds of times, and decide whether there is any. A full layer can jam, since a step's products need their whole size in it, which can give a false lack of growth. Growth can be very sensitive to those sizes: making one residue 7% smaller cut one cycle's a hundredfold, and giving fragments that differ only in H their own sizes, in place of one, moved some onsets by over 200 K, in several functionals alike. Growth counts as the film's where it's near its composition, the precursor doesn't go on depositing with its residues, and no one foreign solid stays favoured, with over one atom a nm² of its foreign elements on the face, through all the doses (in unlimited growth, the precursor's) of the last cycle, or of most of the last ones where they swing. One usually is after some dose, so a real film may be impure. Growth doesn't count as self-limited where a longer dose of the precursor, or of a co-reactant with Al or Zn, was found to raise the deposit steeply, to several layers. All four functionals put every checked deposition from a halide, a carbonyl or RuO4 too far uphill, by about half of its enthalpy's mean size, so a lack of growth, or etching, may be false even where they agree. This model missed our pass mark against published processes (70% of each outcome right, and temperatures within 50 K, better than guessing their median and 75% in order). So did an earlier version, whose cases guided its changes. It ran at its own doses, on flat faces, and is fitted to no case, but wasn't built blind to any. Growth counted, self-limited or not, at any temperature that the paper tried, unless one foreign solid stayed favoured. The figures are rev-vdW-DF2's. Its new cases are too few for a pass. Of 6 processes that grew the metal, it grew it in 3, but all of those are just old cases with one more dose. In 6 that grew an oxide or a nitride, it grew no metal, but nothing else either. For 7 precursors, its temperatures of decomposition were a mean 219 K from the published ones (42% of the absolute temperature; +162 K with its sign), or 120 K (23%; +40 K) if their carbon can become graphite, against 85 K for guessing their median. Many of the published ones are only upper bounds, and one is disputed. On the old cases, which are no test of the changes, it grew the metal in 19 of the 24 that did (RPBE in 4, and rev-vdW-DF2 in 2 if every adsorbate crowds every other), and wrongly in 3 of the 11 that didn't. It was off by 78 K (16%; +58 K) in 18 lowest reported temperatures of growth, against 47 K for guessing, and by 267 K (50%; +255 K) in 8 of decomposition, or 126 K (24%; +37 K) with graphite, against 86 K. Temperatures outside 50 to 650 °C count as those ends, and without graphite 9 of the 15 precursors didn't decompose below 650 °C. Most of the processes that grew the metal burn the ligands of Ru, Rh or Ir, and none confirms the model's growth from a chloride, or of a silicide or an aluminide. The model also missed our pass mark on published processes for Co, Cu, Ni, Pt, W and four nitrides, with no silicide or aluminide among them. They were listed beforehand, but the model was then changed after runs on closely related cycles, and a few weren't calculated. In rev-vdW-DF2 it grew the metal in 13 of 15 that did (7 if every adsorbate crowds every other, and 4 in RPBE), though two of those were only a Cu precursor's own decomposition. The count stayed at 13 until more of nitrogen's steps were added, which made it 14, but that came after these results had been seen, so the gain is no test. It grew the metal in just 2 of 12 more that had been set aside as poorer tests. It grew a conducting nitride in 2 of 10 that did, and only from 450 °C. Of 28 that gave an oxide, another nitride or nothing, it wrongly grew the conductor in 11 (4 with that crowding), and nothing in 14. With O₂ or O₃ as the only co-reactant, all 12 processes of Co, Cu, Ni and W really gave oxides, but it gave the metal in 7. It was off by a mean 122 K (23% of the absolute temperature; +89 K with its sign) in 11 lowest reported temperatures of growth, most of all on the nitrides, against 79 K for guessing their median. In 11 temperatures of decomposition, many only bounds and none on Cu or Ni, it was off by 264 K (51%; +264 K), or 135 K (26%; +84 K) with graphite, against 66 K. Those figures count as 650 °C the 2 that didn't grow below that, and the 7 that didn't decompose (1 with graphite)."], "members": [{"member": "Rh(100)", "note": "Perhaps lower in rev-vdW-DF2 and RPBE. As the precursor lands, a ligand already lets go of much of its hold on the metal, so its binding includes that, and its first barriers aren't those of the whole molecule. Whether a search finds such a form is partly chance, and can make similar precursors' binding differ by over 2 eV. The precursor's carbon has no sink in the model's main runs, so any that stays shuts the face, and limits the growth by assumption. A lack of deposition by the precursor alone, or a window's upper end, is therefore no sign that it's stable. In the other limit, if its carbon can also become graphite with no barrier, which may be too easy, the precursor alone first goes on depositing at 250 °C in rev-vdW-DF2. Only bare C atoms and chains become graphite, so any other fragments can jam the face, and delay that by over 100 K. Near or below the simulated amounts of O*, DFT's layers rebuild the face or react, so their saturation is unsure, and a real face may go on reacting.", "rev-vdW-DF2": 323.0, "r²SCAN+rVV10": 348.0, "optB88-vdW": 348.0, "RPBE": 323.0}, {"member": "Rh(111)", "note": "With shared crowding, 373 K. The precursor's carbon has no sink in the model's main runs, so any that stays shuts the face, and limits the growth by assumption. A lack of deposition by the precursor alone, or a window's upper end, is therefore no sign that it's stable. In the other limit, if its carbon can also become graphite with no barrier, which may be too easy, the precursor alone first goes on depositing at 400 °C in rev-vdW-DF2. Only bare C atoms and chains become graphite, so any other fragments can jam the face, and delay that by over 100 K.", "rev-vdW-DF2": 348.0, "r²SCAN+rVV10": 348.0, "optB88-vdW": 373.0, "RPBE": 373.0}, {"member": "Rh(211)", "note": "Perhaps lower in rev-vdW-DF2, r²SCAN+rVV10 and optB88-vdW. In the model all sites are alike, and each fragment and top has the best place that was found, so on this face every site can act as the step's edge, and the terraces have no paths of their own. As the precursor lands, a ligand already lets go of much of its hold on the metal, so its binding includes that, and its first barriers aren't those of the whole molecule. Whether a search finds such a form is partly chance, and can make similar precursors' binding differ by over 2 eV. The precursor's carbon has no sink in the model's main runs, so any that stays shuts the face, and limits the growth by assumption. A lack of deposition by the precursor alone, or a window's upper end, is therefore no sign that it's stable. In the other limit, if its carbon can also become graphite with no barrier, which may be too easy, the precursor alone first goes on depositing at 350 °C in rev-vdW-DF2. Only bare C atoms and chains become graphite, so any other fragments can jam the face, and delay that by over 100 K. Near or below the simulated amounts of O*, DFT's layers rebuild the face or react, so their saturation is unsure, and a real face may go on reacting.", "rev-vdW-DF2": 323.0, "r²SCAN+rVV10": 323.0, "optB88-vdW": 323.0, "RPBE": 373.0}], "agreement": {"margin": 25.0, "all methods but RPBE": {"on_each_member's_sign": {"agree": 3, "disagree": 0}, "on_each_pair's_order": {"agree": 0, "disagree": 0, "too_close_to_tell": 3}}, "all methods": {"on_each_member's_sign": {"agree": 3, "disagree": 0}, "on_each_pair's_order": {"agree": 0, "disagree": 0, "too_close_to_tell": 3}}, "r²SCAN+rVV10 against rev-vdW-DF2": {"on_each_member's_sign": {"agree": 3, "disagree": 0}, "on_each_pair's_order": {"agree": 0, "disagree": 0, "too_close_to_tell": 3}, "mean_difference": 8.33, "mean_absolute_difference_as_percent_of_the_mean_size": 2.5, "mean_absolute_difference_in_changes_between_members_as_percent_of_their_mean_size": null}, "optB88-vdW against rev-vdW-DF2": {"on_each_member's_sign": {"agree": 3, "disagree": 0}, "on_each_pair's_order": {"agree": 0, "disagree": 0, "too_close_to_tell": 3}, "mean_difference": 16.7, "mean_absolute_difference_as_percent_of_the_mean_size": 5.0, "mean_absolute_difference_in_changes_between_members_as_percent_of_their_mean_size": null}, "RPBE against rev-vdW-DF2": {"on_each_member's_sign": {"agree": 3, "disagree": 0}, "on_each_pair's_order": {"agree": 0, "disagree": 0, "too_close_to_tell": 3}, "mean_difference": 25.0, "mean_absolute_difference_as_percent_of_the_mean_size": 7.5, "mean_absolute_difference_in_changes_between_members_as_percent_of_their_mean_size": null}}}, {"quantity": "the lowest temperature at which the precursor by itself goes on depositing if its carbon can also become graphite with no barrier, in K", "methods_and_checks": ["Our own mean-field simulations of thermal ALD on one face of the film, every 25 °C from 50 to 650 °C, with rate constants from plane-wave DFT: rev-vdW-DF2's structures and vibrations, and each functional's single points. Doses are 10 Pa of the precursor for 2 s and 100 Pa of each co-reactant for 10 s. optB88-vdW is close kin to rev-vdW-DF2, and RPBE has no dispersion, which can give a molecule a false barrier to landing. The model has only the film's own surface and buries free carbon only where a quantity says so, so it can miss the decomposition that ends a real window. It assumes that by-products never return, so that an uphill cycle can run, that a dose of Si or B limits itself, and that just one layer of a compound film can react in a cycle, and mixes freely. It also assumes that H and a co-reactant's own species don't crowd the precursor's, though in DFT's layers they do. Many windows rest on that, so a note gives rev-vdW-DF2's value with shared crowding where it differs. Each cycle has its own list of steps, whose choice can change a carbon-bearing precursor's growth hundreds of times, and decide whether there is any. A full layer can jam, since a step's products need their whole size in it, which can give a false lack of growth. Growth can be very sensitive to those sizes: making one residue 7% smaller cut one cycle's a hundredfold, and giving fragments that differ only in H their own sizes, in place of one, moved some onsets by over 200 K, in several functionals alike. Growth counts as the film's where it's near its composition, the precursor doesn't go on depositing with its residues, and no one foreign solid stays favoured, with over one atom a nm² of its foreign elements on the face, through all the doses (in unlimited growth, the precursor's) of the last cycle, or of most of the last ones where they swing. One usually is after some dose, so a real film may be impure. Growth doesn't count as self-limited where a longer dose of the precursor, or of a co-reactant with Al or Zn, was found to raise the deposit steeply, to several layers. All four functionals put every checked deposition from a halide, a carbonyl or RuO4 too far uphill, by about half of its enthalpy's mean size, so a lack of growth, or etching, may be false even where they agree. This model missed our pass mark against published processes (70% of each outcome right, and temperatures within 50 K, better than guessing their median and 75% in order). So did an earlier version, whose cases guided its changes. It ran at its own doses, on flat faces, and is fitted to no case, but wasn't built blind to any. Growth counted, self-limited or not, at any temperature that the paper tried, unless one foreign solid stayed favoured. The figures are rev-vdW-DF2's. Its new cases are too few for a pass. Of 6 processes that grew the metal, it grew it in 3, but all of those are just old cases with one more dose. In 6 that grew an oxide or a nitride, it grew no metal, but nothing else either. For 7 precursors, its temperatures of decomposition were a mean 219 K from the published ones (42% of the absolute temperature; +162 K with its sign), or 120 K (23%; +40 K) if their carbon can become graphite, against 85 K for guessing their median. Many of the published ones are only upper bounds, and one is disputed. On the old cases, which are no test of the changes, it grew the metal in 19 of the 24 that did (RPBE in 4, and rev-vdW-DF2 in 2 if every adsorbate crowds every other), and wrongly in 3 of the 11 that didn't. It was off by 78 K (16%; +58 K) in 18 lowest reported temperatures of growth, against 47 K for guessing, and by 267 K (50%; +255 K) in 8 of decomposition, or 126 K (24%; +37 K) with graphite, against 86 K. Temperatures outside 50 to 650 °C count as those ends, and without graphite 9 of the 15 precursors didn't decompose below 650 °C. Most of the processes that grew the metal burn the ligands of Ru, Rh or Ir, and none confirms the model's growth from a chloride, or of a silicide or an aluminide. The model also missed our pass mark on published processes for Co, Cu, Ni, Pt, W and four nitrides, with no silicide or aluminide among them. They were listed beforehand, but the model was then changed after runs on closely related cycles, and a few weren't calculated. In rev-vdW-DF2 it grew the metal in 13 of 15 that did (7 if every adsorbate crowds every other, and 4 in RPBE), though two of those were only a Cu precursor's own decomposition. The count stayed at 13 until more of nitrogen's steps were added, which made it 14, but that came after these results had been seen, so the gain is no test. It grew the metal in just 2 of 12 more that had been set aside as poorer tests. It grew a conducting nitride in 2 of 10 that did, and only from 450 °C. Of 28 that gave an oxide, another nitride or nothing, it wrongly grew the conductor in 11 (4 with that crowding), and nothing in 14. With O₂ or O₃ as the only co-reactant, all 12 processes of Co, Cu, Ni and W really gave oxides, but it gave the metal in 7. It was off by a mean 122 K (23% of the absolute temperature; +89 K with its sign) in 11 lowest reported temperatures of growth, most of all on the nitrides, against 79 K for guessing their median. In 11 temperatures of decomposition, many only bounds and none on Cu or Ni, it was off by 264 K (51%; +264 K), or 135 K (26%; +84 K) with graphite, against 66 K. Those figures count as 650 °C the 2 that didn't grow below that, and the 7 that didn't decompose (1 with graphite)."], "members": [{"member": "Rh(100)", "note": "As the precursor lands, a ligand already lets go of much of its hold on the metal, so its binding includes that, and its first barriers aren't those of the whole molecule. Whether a search finds such a form is partly chance, and can make similar precursors' binding differ by over 2 eV. The precursor's carbon has no sink in the model's main runs, so any that stays shuts the face, and limits the growth by assumption. A lack of deposition by the precursor alone, or a window's upper end, is therefore no sign that it's stable. In the other limit, if its carbon can also become graphite with no barrier, which may be too easy, the precursor alone first goes on depositing at 250 °C in rev-vdW-DF2. Only bare C atoms and chains become graphite, so any other fragments can jam the face, and delay that by over 100 K. Near or below the simulated amounts of O*, DFT's layers rebuild the face or react, so their saturation is unsure, and a real face may go on reacting.", "rev-vdW-DF2": 523.0, "r²SCAN+rVV10": 548.0, "optB88-vdW": 498.0, "RPBE": 498.0}, {"member": "Rh(111)", "note": "The precursor's carbon has no sink in the model's main runs, so any that stays shuts the face, and limits the growth by assumption. A lack of deposition by the precursor alone, or a window's upper end, is therefore no sign that it's stable. In the other limit, if its carbon can also become graphite with no barrier, which may be too easy, the precursor alone first goes on depositing at 400 °C in rev-vdW-DF2. Only bare C atoms and chains become graphite, so any other fragments can jam the face, and delay that by over 100 K.", "rev-vdW-DF2": 673.0, "r²SCAN+rVV10": 673.0, "optB88-vdW": 673.0, "RPBE": 598.0}, {"member": "Rh(211)", "note": "With shared crowding, 498 K. In the model all sites are alike, and each fragment and top has the best place that was found, so on this face every site can act as the step's edge, and the terraces have no paths of their own. As the precursor lands, a ligand already lets go of much of its hold on the metal, so its binding includes that, and its first barriers aren't those of the whole molecule. Whether a search finds such a form is partly chance, and can make similar precursors' binding differ by over 2 eV. The precursor's carbon has no sink in the model's main runs, so any that stays shuts the face, and limits the growth by assumption. A lack of deposition by the precursor alone, or a window's upper end, is therefore no sign that it's stable. In the other limit, if its carbon can also become graphite with no barrier, which may be too easy, the precursor alone first goes on depositing at 350 °C in rev-vdW-DF2. Only bare C atoms and chains become graphite, so any other fragments can jam the face, and delay that by over 100 K. Near or below the simulated amounts of O*, DFT's layers rebuild the face or react, so their saturation is unsure, and a real face may go on reacting.", "rev-vdW-DF2": 623.0, "r²SCAN+rVV10": 673.0, "optB88-vdW": 623.0, "RPBE": 573.0}], "agreement": {"margin": 25.0, "all methods but RPBE": {"on_each_member's_sign": {"agree": 3, "disagree": 0}, "on_each_pair's_order": {"agree": 2, "disagree": 0, "too_close_to_tell": 1}}, "all methods": {"on_each_member's_sign": {"agree": 3, "disagree": 0}, "on_each_pair's_order": {"agree": 2, "disagree": 0, "too_close_to_tell": 1}}, "r²SCAN+rVV10 against rev-vdW-DF2": {"on_each_member's_sign": {"agree": 3, "disagree": 0}, "on_each_pair's_order": {"agree": 2, "disagree": 0, "too_close_to_tell": 1}, "mean_difference": 25.0, "mean_absolute_difference_as_percent_of_the_mean_size": 4.1, "mean_absolute_difference_in_changes_between_members_as_percent_of_their_mean_size": 33.3}, "optB88-vdW against rev-vdW-DF2": {"on_each_member's_sign": {"agree": 3, "disagree": 0}, "on_each_pair's_order": {"agree": 3, "disagree": 0}, "mean_difference": -8.33, "mean_absolute_difference_as_percent_of_the_mean_size": 1.4, "mean_absolute_difference_in_changes_between_members_as_percent_of_their_mean_size": 16.7}, "RPBE against rev-vdW-DF2": {"on_each_member's_sign": {"agree": 3, "disagree": 0}, "on_each_pair's_order": {"agree": 2, "disagree": 0, "too_close_to_tell": 1}, "mean_difference": -50.0, "mean_absolute_difference_as_percent_of_the_mean_size": 8.2, "mean_absolute_difference_in_changes_between_members_as_percent_of_their_mean_size": 33.3}}}, {"quantity": "the width of the film's window of self-limited growth up to 400 °C, in K (25 for each temperature in it)", "methods_and_checks": ["Our own mean-field simulations of thermal ALD on one face of the film, every 25 °C from 50 to 650 °C, with rate constants from plane-wave DFT: rev-vdW-DF2's structures and vibrations, and each functional's single points. Doses are 10 Pa of the precursor for 2 s and 100 Pa of each co-reactant for 10 s. optB88-vdW is close kin to rev-vdW-DF2, and RPBE has no dispersion, which can give a molecule a false barrier to landing. The model has only the film's own surface and buries free carbon only where a quantity says so, so it can miss the decomposition that ends a real window. It assumes that by-products never return, so that an uphill cycle can run, that a dose of Si or B limits itself, and that just one layer of a compound film can react in a cycle, and mixes freely. It also assumes that H and a co-reactant's own species don't crowd the precursor's, though in DFT's layers they do. Many windows rest on that, so a note gives rev-vdW-DF2's value with shared crowding where it differs. Each cycle has its own list of steps, whose choice can change a carbon-bearing precursor's growth hundreds of times, and decide whether there is any. A full layer can jam, since a step's products need their whole size in it, which can give a false lack of growth. Growth can be very sensitive to those sizes: making one residue 7% smaller cut one cycle's a hundredfold, and giving fragments that differ only in H their own sizes, in place of one, moved some onsets by over 200 K, in several functionals alike. Growth counts as the film's where it's near its composition, the precursor doesn't go on depositing with its residues, and no one foreign solid stays favoured, with over one atom a nm² of its foreign elements on the face, through all the doses (in unlimited growth, the precursor's) of the last cycle, or of most of the last ones where they swing. One usually is after some dose, so a real film may be impure. Growth doesn't count as self-limited where a longer dose of the precursor, or of a co-reactant with Al or Zn, was found to raise the deposit steeply, to several layers. All four functionals put every checked deposition from a halide, a carbonyl or RuO4 too far uphill, by about half of its enthalpy's mean size, so a lack of growth, or etching, may be false even where they agree. This model missed our pass mark against published processes (70% of each outcome right, and temperatures within 50 K, better than guessing their median and 75% in order). So did an earlier version, whose cases guided its changes. It ran at its own doses, on flat faces, and is fitted to no case, but wasn't built blind to any. Growth counted, self-limited or not, at any temperature that the paper tried, unless one foreign solid stayed favoured. The figures are rev-vdW-DF2's. Its new cases are too few for a pass. Of 6 processes that grew the metal, it grew it in 3, but all of those are just old cases with one more dose. In 6 that grew an oxide or a nitride, it grew no metal, but nothing else either. For 7 precursors, its temperatures of decomposition were a mean 219 K from the published ones (42% of the absolute temperature; +162 K with its sign), or 120 K (23%; +40 K) if their carbon can become graphite, against 85 K for guessing their median. Many of the published ones are only upper bounds, and one is disputed. On the old cases, which are no test of the changes, it grew the metal in 19 of the 24 that did (RPBE in 4, and rev-vdW-DF2 in 2 if every adsorbate crowds every other), and wrongly in 3 of the 11 that didn't. It was off by 78 K (16%; +58 K) in 18 lowest reported temperatures of growth, against 47 K for guessing, and by 267 K (50%; +255 K) in 8 of decomposition, or 126 K (24%; +37 K) with graphite, against 86 K. Temperatures outside 50 to 650 °C count as those ends, and without graphite 9 of the 15 precursors didn't decompose below 650 °C. Most of the processes that grew the metal burn the ligands of Ru, Rh or Ir, and none confirms the model's growth from a chloride, or of a silicide or an aluminide. The model also missed our pass mark on published processes for Co, Cu, Ni, Pt, W and four nitrides, with no silicide or aluminide among them. They were listed beforehand, but the model was then changed after runs on closely related cycles, and a few weren't calculated. In rev-vdW-DF2 it grew the metal in 13 of 15 that did (7 if every adsorbate crowds every other, and 4 in RPBE), though two of those were only a Cu precursor's own decomposition. The count stayed at 13 until more of nitrogen's steps were added, which made it 14, but that came after these results had been seen, so the gain is no test. It grew the metal in just 2 of 12 more that had been set aside as poorer tests. It grew a conducting nitride in 2 of 10 that did, and only from 450 °C. Of 28 that gave an oxide, another nitride or nothing, it wrongly grew the conductor in 11 (4 with that crowding), and nothing in 14. With O₂ or O₃ as the only co-reactant, all 12 processes of Co, Cu, Ni and W really gave oxides, but it gave the metal in 7. It was off by a mean 122 K (23% of the absolute temperature; +89 K with its sign) in 11 lowest reported temperatures of growth, most of all on the nitrides, against 79 K for guessing their median. In 11 temperatures of decomposition, many only bounds and none on Cu or Ni, it was off by 264 K (51%; +264 K), or 135 K (26%; +84 K) with graphite, against 66 K. Those figures count as 650 °C the 2 that didn't grow below that, and the 7 that didn't decompose (1 with graphite)."], "members": [{"member": "Rh(100)", "note": "With shared crowding, 75 K. The precursor's own deposition leaves 75 K of rev-vdW-DF2's window if its carbon can also become graphite with no barrier. At 300 °C rev-vdW-DF2 favours solid C after RhCp(CO)2, by 0.84 eV an atom; and RhO2 after O3, by 0.44 eV an atom. The model keeps such atoms on top, for another dose to remove, so a real film may be less pure, or that solid. As the precursor lands, a ligand already lets go of much of its hold on the metal, so its binding includes that, and its first barriers aren't those of the whole molecule. Whether a search finds such a form is partly chance, and can make similar precursors' binding differ by over 2 eV. The precursor's carbon has no sink in the model's main runs, so any that stays shuts the face, and limits the growth by assumption. A lack of deposition by the precursor alone, or a window's upper end, is therefore no sign that it's stable. In the other limit, if its carbon can also become graphite with no barrier, which may be too easy, the precursor alone first goes on depositing at 250 °C in rev-vdW-DF2. Only bare C atoms and chains become graphite, so any other fragments can jam the face, and delay that by over 100 K. RhO2 leaves as fast as its vapour pressure in the model allows at 350 to 450 °C in RPBE. That rate is an upper bound, and the pressure can be several powers of ten off, so any etching, onset or end of growth there is unsure. At 150 °C in r²SCAN+rVV10 the cycles don't settle, but swing, and their mean is given. Such swings need the model's uniform layer, and may not be real. Up to 400 °C the film is etched as RhO2 in only some functionals (400 °C in RPBE), so that may be their error. At 400 °C that gas's vapour pressure is about 1e-16 Pa in rev-vdW-DF2, 1e-21 Pa in r²SCAN+rVV10, 1e-17 Pa in optB88-vdW and 1e-4 Pa in RPBE. Near or below the simulated amounts of O*, DFT's layers rebuild the face or react, so their saturation is unsure, and a real face may go on reacting.", "rev-vdW-DF2": 250.0, "r²SCAN+rVV10": 250.0, "optB88-vdW": 250.0, "RPBE": 225.0}, {"member": "Rh(111)", "note": "With shared crowding, 0 K. At 275 °C rev-vdW-DF2 favours solid C after RhCp(CO)2, by 0.88 eV an atom; and RhO2 after O3, by 1.21 eV an atom. The model keeps such atoms on top, for another dose to remove, so a real film may be less pure, or that solid. The precursor's carbon has no sink in the model's main runs, so any that stays shuts the face, and limits the growth by assumption. A lack of deposition by the precursor alone, or a window's upper end, is therefore no sign that it's stable. In the other limit, if its carbon can also become graphite with no barrier, which may be too easy, the precursor alone first goes on depositing at 400 °C in rev-vdW-DF2. Only bare C atoms and chains become graphite, so any other fragments can jam the face, and delay that by over 100 K.", "rev-vdW-DF2": 300.0, "r²SCAN+rVV10": 250.0, "optB88-vdW": 300.0, "RPBE": 175.0}, {"member": "Rh(211)", "note": "With shared crowding, 50 K. The precursor's own deposition leaves 175 K of rev-vdW-DF2's window if its carbon can also become graphite with no barrier. At 300 °C rev-vdW-DF2 favours solid C after RhCp(CO)2, by 1.30 eV an atom; and RhO2 after O3, by 0.99 eV an atom. The model keeps such atoms on top, for another dose to remove, so a real film may be less pure, or that solid. In the model all sites are alike, and each fragment and top has the best place that was found, so on this face every site can act as the step's edge, and the terraces have no paths of their own. As the precursor lands, a ligand already lets go of much of its hold on the metal, so its binding includes that, and its first barriers aren't those of the whole molecule. Whether a search finds such a form is partly chance, and can make similar precursors' binding differ by over 2 eV. The precursor's carbon has no sink in the model's main runs, so any that stays shuts the face, and limits the growth by assumption. A lack of deposition by the precursor alone, or a window's upper end, is therefore no sign that it's stable. In the other limit, if its carbon can also become graphite with no barrier, which may be too easy, the precursor alone first goes on depositing at 350 °C in rev-vdW-DF2. Only bare C atoms and chains become graphite, so any other fragments can jam the face, and delay that by over 100 K. RhO2 leaves as fast as its vapour pressure in the model allows at 375 to 650 °C in RPBE. That rate is an upper bound, and the pressure can be several powers of ten off, so any etching, onset or end of growth there is unsure. In rev-vdW-DF2 at 50 to 225 and 325 to 650 °C the cycles leave over 1.5 units of adsorbed oxide on each nm². It's crowded by its footprint, a rough rule on which the growth can depend strongly. Near or below the simulated amounts of O*, DFT's layers rebuild the face or react, so their saturation is unsure, and a real face may go on reacting.", "rev-vdW-DF2": 250.0, "r²SCAN+rVV10": 225.0, "optB88-vdW": 250.0, "RPBE": 200.0}], "agreement": {"margin": 25.0, "all methods but RPBE": {"on_each_member's_sign": {"agree": 3, "disagree": 0}, "on_each_pair's_order": {"agree": 0, "disagree": 0, "too_close_to_tell": 3}}, "all methods": {"on_each_member's_sign": {"agree": 3, "disagree": 0}, "on_each_pair's_order": {"agree": 0, "disagree": 1, "too_close_to_tell": 2}}, "r²SCAN+rVV10 against rev-vdW-DF2": {"on_each_member's_sign": {"agree": 3, "disagree": 0}, "on_each_pair's_order": {"agree": 0, "disagree": 0, "too_close_to_tell": 3}, "mean_difference": -25.0, "mean_absolute_difference_as_percent_of_the_mean_size": 9.4, "mean_absolute_difference_in_changes_between_members_as_percent_of_their_mean_size": 100.0}, "optB88-vdW against rev-vdW-DF2": {"on_each_member's_sign": {"agree": 3, "disagree": 0}, "on_each_pair's_order": {"agree": 2, "disagree": 0, "too_close_to_tell": 1}, "mean_difference": 0.0, "mean_absolute_difference_as_percent_of_the_mean_size": 0.0, "mean_absolute_difference_in_changes_between_members_as_percent_of_their_mean_size": 0.0}, "RPBE against rev-vdW-DF2": {"on_each_member's_sign": {"agree": 3, "disagree": 0}, "on_each_pair's_order": {"agree": 0, "disagree": 1, "too_close_to_tell": 2}, "mean_difference": -66.7, "mean_absolute_difference_as_percent_of_the_mean_size": 25.0, "mean_absolute_difference_in_changes_between_members_as_percent_of_their_mean_size": 200.0}}}]}